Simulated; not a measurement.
{"series": "Diffusion of Ag in place of Ti, with one Ti vacancy, along grain boundaries of TiSi2 (C54)", "what_changes": "the boundary", "about": "These values are gathered from the members' own records, and the series may have further members that aren't given here. A pair of members is compared in the methods that have both. The methods disagree on it if two put it in opposite orders, each by more than any stated margin, and it's otherwise too close to tell if one is within that margin. Signs are counted likewise. A percentage is null where the mean size is within the margin. Agreement between methods doesn't show that they're right.", "quantities": [{"quantity": "migration barrier in the easiest direction, in eV", "methods_and_checks": ["r²SCAN forms and saddles in the DFT code, from a learned potential's search, with the other methods as single points on those structures, scaled to their own lattices. They're at 0 K, with one defect in a small periodic cell. Each migration barrier counts from the lowest state in its own cell, so a boundary that binds the mover can have a higher one than the crystal and still carry more. A migration barrier leaves out the cost of forming the defect. Antisites weren't sought beside a guest, while one of the host's own defects stands for any small group that was found with that atom less or more. Too few measurements could be compared to pass or fail our migration barriers in conducting compounds. The mean error of r²SCAN was 1.56 eV for 3 loosely measured activation energies of guests in films of TiN (205% of their size, with all of ours too high). Such measurements disagree widely, and a film may have open gaps between its grains."], "members": [{"member": "(011) twin boundary", "r²SCAN": 3.1, "PBEsol": 3.12, "RPBE": 2.9}, {"member": "(131) twin boundary", "note": "For Ag in place of Ti, with one Ti vacancy, at the boundary: in this narrow cell it can travel through its periodic image, by a closed row of displaced atoms or by leaving a part of itself behind, which is no lone defect's route. Such forms, and the hops whose proposed paths do so, were set aside. For Ag in place of Ti, with one Ti vacancy, at the boundary: its route along [10-1] passes a form with an atom on another element's site, and such routes weren't sought systematically. At the boundary a lone Ti vacancy's lowest route passes through antisites in r²SCAN. Those weren't sought systematically beside the guest, so the guest's barrier may be too high, and its values don't compare with that vacancy's.", "r²SCAN": 3.8, "PBEsol": 3.78, "RPBE": 3.51}, {"member": "(113) twin boundary", "note": "For Ag in place of Ti, with one Ti vacancy, at the boundary: its highest hop along [1-10] moves 4 atoms at once, by 6.6 Å in all, in a cell only 8.3 Å wide, so its barrier may depend on that width. At the boundary a lone Ti vacancy's lowest route passes through antisites in r²SCAN. Those weren't sought systematically beside the guest, so the guest's barrier may be too high, and its values don't compare with that vacancy's.", "r²SCAN": 3.16, "PBEsol": 3.42, "RPBE": 2.97}], "agreement": {"margin": 0.05, "all methods": {"on_each_member's_sign": {"agree": 3, "disagree": 0}, "on_each_pair's_order": {"agree": 3, "disagree": 0}}, "PBEsol against r²SCAN": {"on_each_member's_sign": {"agree": 3, "disagree": 0}, "on_each_pair's_order": {"agree": 3, "disagree": 0}, "mean_difference": 0.0867, "mean_absolute_difference_as_percent_of_the_mean_size": 3.0, "mean_absolute_difference_in_changes_between_members_as_percent_of_their_mean_size": 40.0}, "RPBE against r²SCAN": {"on_each_member's_sign": {"agree": 3, "disagree": 0}, "on_each_pair's_order": {"agree": 3, "disagree": 0}, "mean_difference": -0.227, "mean_absolute_difference_as_percent_of_the_mean_size": 6.8, "mean_absolute_difference_in_changes_between_members_as_percent_of_their_mean_size": 14.3}}}, {"quantity": "segregation energy of the lowest state, in eV (negative where it's bound)", "methods_and_checks": ["r²SCAN forms and saddles in the DFT code, from a learned potential's search, with the other methods as single points on those structures, scaled to their own lattices. They're at 0 K, with one defect in a small periodic cell. Each migration barrier counts from the lowest state in its own cell, so a boundary that binds the mover can have a higher one than the crystal and still carry more. A migration barrier leaves out the cost of forming the defect. Antisites weren't sought beside a guest, while one of the host's own defects stands for any small group that was found with that atom less or more. Too few measurements could be compared to pass or fail our migration barriers in conducting compounds. The mean error of r²SCAN was 1.56 eV for 3 loosely measured activation energies of guests in films of TiN (205% of their size, with all of ours too high). Such measurements disagree widely, and a film may have open gaps between its grains. "], "members": [{"member": "(011) twin boundary", "r²SCAN": -1.0, "PBEsol": -0.84, "RPBE": -0.9}, {"member": "(131) twin boundary", "note": "For Ag in place of Ti, with one Ti vacancy, at the boundary: in this narrow cell it can travel through its periodic image, by a closed row of displaced atoms or by leaving a part of itself behind, which is no lone defect's route. Such forms, and the hops whose proposed paths do so, were set aside. For Ag in place of Ti, with one Ti vacancy, at the boundary: its route along [10-1] passes a form with an atom on another element's site, and such routes weren't sought systematically. At the boundary a lone Ti vacancy's lowest route passes through antisites in r²SCAN. Those weren't sought systematically beside the guest, so the guest's barrier may be too high, and its values don't compare with that vacancy's.", "r²SCAN": -1.43, "PBEsol": -1.41, "RPBE": -1.38}, {"member": "(113) twin boundary", "note": "For Ag in place of Ti, with one Ti vacancy, at the boundary: its highest hop along [1-10] moves 4 atoms at once, by 6.6 Å in all, in a cell only 8.3 Å wide, so its barrier may depend on that width. At the boundary a lone Ti vacancy's lowest route passes through antisites in r²SCAN. Those weren't sought systematically beside the guest, so the guest's barrier may be too high, and its values don't compare with that vacancy's.", "r²SCAN": -3.07, "PBEsol": -2.96, "RPBE": -2.74}], "agreement": {"margin": 0.05, "all methods": {"on_each_member's_sign": {"agree": 3, "disagree": 0}, "on_each_pair's_order": {"agree": 3, "disagree": 0}}, "PBEsol against r²SCAN": {"on_each_member's_sign": {"agree": 3, "disagree": 0}, "on_each_pair's_order": {"agree": 3, "disagree": 0}, "mean_difference": 0.0967, "mean_absolute_difference_as_percent_of_the_mean_size": 5.3, "mean_absolute_difference_in_changes_between_members_as_percent_of_their_mean_size": 6.8}, "RPBE against r²SCAN": {"on_each_member's_sign": {"agree": 3, "disagree": 0}, "on_each_pair's_order": {"agree": 3, "disagree": 0}, "mean_difference": 0.16, "mean_absolute_difference_as_percent_of_the_mean_size": 8.7, "mean_absolute_difference_in_changes_between_members_as_percent_of_their_mean_size": 13.5}}}, {"quantity": "migration barrier in the easiest direction less the perfect crystal's, in eV", "methods_and_checks": ["r²SCAN forms and saddles in the DFT code, from a learned potential's search, with the other methods as single points on those structures, scaled to their own lattices. They're at 0 K, with one defect in a small periodic cell. Each migration barrier counts from the lowest state in its own cell, so a boundary that binds the mover can have a higher one than the crystal and still carry more. A migration barrier leaves out the cost of forming the defect. Antisites weren't sought beside a guest, while one of the host's own defects stands for any small group that was found with that atom less or more. Too few measurements could be compared to pass or fail our migration barriers in conducting compounds. The mean error of r²SCAN was 1.56 eV for 3 loosely measured activation energies of guests in films of TiN (205% of their size, with all of ours too high). Such measurements disagree widely, and a film may have open gaps between its grains."], "members": [{"member": "(011) twin boundary", "r²SCAN": -0.89, "RPBE": -1.03}, {"member": "(131) twin boundary", "note": "For Ag in place of Ti, with one Ti vacancy, at the boundary: in this narrow cell it can travel through its periodic image, by a closed row of displaced atoms or by leaving a part of itself behind, which is no lone defect's route. Such forms, and the hops whose proposed paths do so, were set aside. For Ag in place of Ti, with one Ti vacancy, at the boundary: its route along [10-1] passes a form with an atom on another element's site, and such routes weren't sought systematically. At the boundary a lone Ti vacancy's lowest route passes through antisites in r²SCAN. Those weren't sought systematically beside the guest, so the guest's barrier may be too high, and its values don't compare with that vacancy's.", "r²SCAN": -0.2, "RPBE": -0.41}, {"member": "(113) twin boundary", "note": "For Ag in place of Ti, with one Ti vacancy, at the boundary: its highest hop along [1-10] moves 4 atoms at once, by 6.6 Å in all, in a cell only 8.3 Å wide, so its barrier may depend on that width. At the boundary a lone Ti vacancy's lowest route passes through antisites in r²SCAN. Those weren't sought systematically beside the guest, so the guest's barrier may be too high, and its values don't compare with that vacancy's.", "r²SCAN": -0.83, "RPBE": -0.96}]}, {"quantity": "activation energy of that mover's dilute flux in the easiest direction less the perfect crystal's, in eV (with the segregation energy counted)", "methods_and_checks": ["r²SCAN forms and saddles in the DFT code, from a learned potential's search, with the other methods as single points on those structures, scaled to their own lattices. They're at 0 K, with one defect in a small periodic cell. Each migration barrier counts from the lowest state in its own cell, so a boundary that binds the mover can have a higher one than the crystal and still carry more. A migration barrier leaves out the cost of forming the defect. Antisites weren't sought beside a guest, while one of the host's own defects stands for any small group that was found with that atom less or more. Too few measurements could be compared to pass or fail our migration barriers in conducting compounds. The mean error of r²SCAN was 1.56 eV for 3 loosely measured activation energies of guests in films of TiN (205% of their size, with all of ours too high). Such measurements disagree widely, and a film may have open gaps between its grains. "], "members": [{"member": "(011) twin boundary", "r²SCAN": -1.89, "RPBE": -1.93}, {"member": "(131) twin boundary", "note": "For Ag in place of Ti, with one Ti vacancy, at the boundary: in this narrow cell it can travel through its periodic image, by a closed row of displaced atoms or by leaving a part of itself behind, which is no lone defect's route. Such forms, and the hops whose proposed paths do so, were set aside. For Ag in place of Ti, with one Ti vacancy, at the boundary: its route along [10-1] passes a form with an atom on another element's site, and such routes weren't sought systematically. At the boundary a lone Ti vacancy's lowest route passes through antisites in r²SCAN. Those weren't sought systematically beside the guest, so the guest's barrier may be too high, and its values don't compare with that vacancy's.", "r²SCAN": -1.62, "RPBE": -1.79}, {"member": "(113) twin boundary", "note": "For Ag in place of Ti, with one Ti vacancy, at the boundary: its highest hop along [1-10] moves 4 atoms at once, by 6.6 Å in all, in a cell only 8.3 Å wide, so its barrier may depend on that width. At the boundary a lone Ti vacancy's lowest route passes through antisites in r²SCAN. Those weren't sought systematically beside the guest, so the guest's barrier may be too high, and its values don't compare with that vacancy's.", "r²SCAN": -3.9, "PBEsol": -4.12, "RPBE": -3.69}]}]}